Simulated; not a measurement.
{"formula": "Y3Mg2Ni2", "space_group": "Cmmm", "property": "orbital make-up of the electronic states", "method": {"name": "r²SCAN, with Löwdin's projections of the states", "program": "our DFT code", "known_error": "In our tests on 61 crystals, our DFT code and VASP agreed within 0.05 eV on a centre and 1 point on a share nine times in ten, but another choice of orbitals often changes a share by 10 to 60% of itself, and typically moves a centre by 0.1 eV, or by 0.3 for an early metal's d and 0.7 for a metal's p."}, "notes": ["Our DFT code projects the states on free atoms' orbitals, made orthogonal by Löwdin's method, and our own script averages over energy, so counts and shares are approximate.", "A shell's centre is the mean energy of the middle 80% of its filled states, over all its element's atoms, and its marks are the means around their 10% and 90% points. Its count includes its share of the bonds, so a formally empty shell has one too.", "Energies are from the Fermi level, and states are counted down to −12 eV, or −17 for Y 4d. A shell may have gaps between its marks, so its centre is a mean and needn't be a level. Weight in a distant band can pull a mark far out, and the centre too.", "Densities of states are of both spins, and are converged to about 5%, except beside narrow peaks and in dips. Those at the Fermi level are averaged over about 0.1 eV, so beside a steep edge they take in its tail.", "The rest of the states lies in shells that aren't named, such as most elements' outer s, or in no orbital, as between the atoms. Most metals' empty p shells aren't projected on, so their neighbours' counts and shares take in part of that weight.", "The d shell of Y is wide enough to take in part of the neighbours' states, so its weight in the filled states and at the Fermi level can be too high."], "caution": "The crystal's structure or ground state is in some doubt; see the notes after the results.", "structure": {"cell": {"a": 3.856, "b": 22.291, "c": 3.727}, "sites": [["Y", "2a", 0, 0, 0], ["Y", "4i", 0, 0.1785, 0], ["Mg", "4j", 0, 0.4109, 0.5], ["Ni", "4j", 0, 0.2807, 0.5]], "relaxed_in": "r²SCAN", "starting_structure": "a guess, made by putting other elements into another crystal's structure, and relaxing or resizing it with learned potentials"}, "values": {"filled_shells": {"Y 4d": {"electrons_per_atom": 2.3, "centre_eV": -1.56, "lower_mark_eV": -3.4, "upper_mark_eV": -0.2}, "Ni 3d": {"electrons_per_atom": 8.9, "centre_eV": -1.86, "lower_mark_eV": -2.8, "upper_mark_eV": -0.9}}, "states_at_the_fermi_level_per_eV_per_atom": 0.61, "mean_states_per_eV_per_atom_in_ranges_from_the_fermi_level": {"−1.5 to 0 eV": 1.21, "−0.3 to 0 eV": 0.93, "0 to 0.3 eV": 0.54, "0 to 1.5 eV": 0.71}, "shares_at_the_fermi_level_percent": {"Y 4d": 56, "Ni 3d": 16, "the rest": 28}, "states_at_the_fermi_level_per_eV_per_atom_of_its_element": {"Y 4d": 0.79, "Ni 3d": 0.34}}, "ground_state": {"method": "r²SCAN", "program": "our DFT code", "energy_above_hull_meV_per_atom": 1, "magnetic_order": "antiferromagnetic", "kind_of_order_is_decided_in_this_method": false}, "notes_on_the_results": {"notes": ["Within 1.5 eV of the Fermi level the density of states, per eV and atom and averaged over about 0.1 eV, is highest (2.12) at −1.45 eV. It stays above half of that from −1.63 to −0.83 eV, which reaches beyond those 1.5 eV. Within 1.5 eV of the Fermi level it is lowest (0.53) at +0.10 eV.", "The remaining notes are on the crystal's structure and ground state.", "The magnetic order is undecided, since the lowest states are too close to rank with confidence. DFT often gives a metal weak moments that the real one lacks, so this one's may not be real."]}, "run_times": {"this_property": ["Our DFT code, r²SCAN single point with density of states, 2 runs (14 atoms, 270 k-points, 918-point k-mesh for the density of states, spin-polarised): 71 s to 1.7 min each on 16 vCPUs (AMD EPYC)."]}}